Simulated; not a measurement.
{"material": "I-4 ZnAl₂Te₄(100) on F-43m TiNiSn(100)", "family": "junctions of semiconductors and insulators", "design": {"substrate": "TiNiSn", "film": "ZnAl2Te4", "fit": 1}, "method": "One abrupt interface between two stoichiometric slabs in vacuum, at 0 K, with the film strained to the substrate. Indices are on the axes of each space group's standard setting. Each crystal was relaxed beforehand in r²SCAN+rVV10 in VASP. The learned potential PET-MAD ranked its faces and endings, and with D3 chose the arrangement, and but for magnetic metals and some other magnets set the film's thinning and inner displacements and each slab's far face, which DFT holds as they are. r²SCAN+rVV10 in our DFT code (PAW, 480 eV, dipole correction) relaxed up to 6 Å on each side of the interface, and the same atoms of each slab alone, for up to three pairs of endings. The values are those of the pair with the highest work of separation less the cost of its two cuts, which is the potential's less what the bare slabs gain in DFT. Band edges are those of the unstrained bulk crystals in HSE06, plus any spin–orbit shift from r²SCAN in VASP, lined up by the atoms' potentials in each slab's middle, and followed to the interface along any field there.", "check_against_measurements": {"summary": "The valence offsets were compared with published measurements on 103 pairs, whatever face was measured, and the conduction offsets on 40, many of them derived from measured gaps. They were 0.91 and 0.93 eV off (root mean square). Half of the valence offsets were within 0.38 eV, but 19 missed by over 1 eV, and the worst by 3.9 eV. Sorted afterwards, those with a face that is said to be made neutral by a partly filled plane, or with a warning of a field, did no better than predicting no change, and those with a gap of over 6 eV were about 1.2 eV off. The work and the dipole are unchecked. About a fifth of the library was added after this comparison: most of its magnets, ordered alloys and semimetals, every crystal of over 24 atoms, and those with Pr, Nd or a noble gas.", "properties": {"valence offset": {"bar": "missed, with a mean error in a change of 0.92 eV, against a bar of 0.35 and 1.76 for predicting no change", "least_change_taken_as_resolved": "0.95 eV"}, "conduction offset": {"bar": "missed, with a mean error in a change of 0.70 eV, against a bar of 0.35 and 1.42 for predicting no change", "least_change_taken_as_resolved": "0.95 eV"}}}, "known_limit": "Our DFT code often warns that a k-mesh, which is shifted off Γ, lacks the crystal's symmetry. For 107 bulk crystals with that warning, the HSE06 gaps were within 0.1 eV of VASP's. Its effect on the slabs is untested.", "warnings": ["Nothing tests how far the two crystals would react in time, or whether this interface could be grown. Other faces, endings or oxygen contents can give very different values."], "caution": "Some of these results are doubtful; see the notes after them.", "substrate": {"formula": "TiNiSn", "space_group": "F-43m", "lattice_lengths_A": [5.893, 5.893, 5.893], "face": "(100)", "cells_in_the_ending": 2, "outer_planes_before_relaxing": "Ni, Ti₂Sn₂ at 1.5 Å, Ni₂ at 2.9 Å", "on_the_relaxed_bare_face": "each element's outermost atom lies at a depth of 0.0 Å for Ni, 1.1 Å for Sn and 1.3 Å for Ti", "hse06_gap_eV": 0.6, "r2scan_rvv10_gap_without_spin_orbit_coupling_eV": 0.54, "spin_orbit_coupling_included": true, "bare_ionisation_energy_eV": 4.63, "bare_electron_affinity_eV": 4.04}, "film": {"formula": "ZnAl2Te4", "space_group": "I-4", "lattice_lengths_A": [6.006, 6.006, 11.836], "face": "(100)", "cells_in_the_ending": 1, "outer_planes_before_relaxing": "Te₂, ZnAl₂ at 1.6 Å (the cut goes through a plane of Te₄, and leaves it partly filled, with Te₂)", "on_the_relaxed_bare_face": "each element's outermost atom lies at a depth of 0.0 Å for Te, 1.5 Å for Al and 2.0 Å for Zn", "note": "The lattice lengths are the unstrained crystal's, and the bare levels the strained film's.", "hse06_gap_eV": 2.2, "r2scan_rvv10_gap_without_spin_orbit_coupling_eV": 2.06, "spin_orbit_coupling_included": true, "bare_ionisation_energy_eV": 6.08, "bare_electron_affinity_eV": 3.89}, "fit": "1 cell of ZnAl₂Te₄(100) on 4 of TiNiSn(100), with [010] along [001], in 69.5 Å² and 138 atoms; the film is strained by −0.4% and −1.9% in the plane and +1.2% along its normal", "values": {"valence_offset_eV": -0.45, "conduction_offset_eV": 1.15, "work_of_separation_J_per_m2": 1.18, "shortest_distance_across_A": 2.45, "interface_dipole_eV": 1.0, "alignment": "straddling (type I), with the lower conduction edge in TiNiSn and the higher valence edge in TiNiSn"}, "standard_errors": {}, "definitions": {"valence_offset_eV": "The film's valence edge less the substrate's.", "conduction_offset_eV": "The film's conduction edge less the substrate's.", "work_of_separation_J_per_m2": "The energy to part the interface into two relaxed slabs, with the film still strained.", "shortest_distance_across_A": "The shortest distance between an atom of the substrate and one of the film.", "interface_dipole_eV": "How far joining raises the film's levels against the substrate's, from where a common vacuum level puts them."}, "search": ["the learned potential PET-MAD, with D3's dispersion, relaxed 32 placings, and has a work of separation of 1.11 J/m² for this one", "TiNiSn(100) is made neutral by a partly filled outer plane, and ends, before relaxing and in 2 cells of its face, in Ni, Ti₂Sn₂ at 1.5 Å, Ni₂ at 2.9 Å", "ZnAl₂Te₄ ends, before relaxing and in one cell of its face, in Te₂, ZnAl₂ at 1.6 Å (the cut goes through a plane of Te₄, and leaves it partly filled, with Te₂)"], "other_endings": [], "bonding": "shortest distance across 2.45 Å (Al–Ni, the film's atom first); contacts within 1.17 times their covalent radii and 0.7 Å of both atoms' shortest: Al–Ni 1.4 per nm² at 2.45 Å, Te–Ni 2.9 per nm² at 2.52–2.53 Å, Te–Ti 2.9 per nm² at 2.71–2.77 Å", "structure": {"cell_A": [[4.167, 4.167, 0.0], [-8.334, 8.334, 0.0], [0.0, 0.0, 56.0]], "symbols": "Ni Ti Sn Ti Sn Ni Ni Ti Sn Ti Sn Ni Ni Ti Sn Ti Sn Ni Ni Ti Sn Ti Sn Ni Ni Ti Sn Ti Sn Ni Ni Ti Sn Ti Sn Ni Ni Ti Sn Ti Sn Ni Ni Ti Sn Ti Sn Ni Ni Ti Sn Ti Sn Ni Ni Ti Sn Ti Sn Ni Ni Ti Sn Ti Sn Ni Ni Ti Sn Ti Sn Ni Ni Ti Sn Ti Sn Ni Ni Ti Sn Ti Sn Ni Ni Ti Sn Ti Sn Ni Ni Ti Sn Ti Sn Ni Te Te Zn Al Al Te Te Te Te Zn Al Al Te Te Te Te Zn Al Al Te Te Te Te Zn Al Al Te Te Te Te Zn Al Al Te Te Te Te Zn Al Al Te Te", "substrate_atoms": 96, "positions_from_the_learned_potential_A": [[0.0, 6.25, 6.7], [-1.96, 6.26, 8.04], [-0.0, 3.99, 7.79], [1.96, 6.25, 8.04], [-4.17, 4.35, 7.79], [-2.08, 4.17, 9.39], [2.08, 4.17, 9.38], [-4.17, 4.17, 10.83], [2.08, 6.25, 10.89], [0.0, 4.16, 10.83], [-6.25, 10.42, 10.89], [0.0, 6.25, 12.33], [0.0, 2.08, 12.33], [-2.08, 6.25, 13.81], [0.0, 4.17, 13.81], [-2.08, 2.08, 13.81], [0.0, 0.0, 13.81], [-2.08, 4.17, 15.28], [2.08, 4.17, 15.28], [-4.17, 4.17, 16.75], [-2.08, 2.08, 16.75], [0.0, 4.17, 16.75], [2.08, 2.08, 16.75], [0.0, 6.25, 18.23], [0.0, 2.08, 18.23], [-2.08, 6.25, 19.7], [0.0, 4.17, 19.7], [-2.08, 2.08, 19.7], [0.0, 0.0, 19.7], [-2.08, 4.17, 21.17], [2.08, 4.17, 21.17], [-4.17, 4.17, 22.64], [-2.08, 2.08, 22.64], [0.0, 4.17, 22.64], [2.08, 2.08, 22.64], [0.0, 6.25, 24.12], [0.0, 2.08, 24.12], [-2.09, 6.26, 25.61], [-0.01, 4.17, 25.56], [2.08, 6.26, 25.58], [-4.16, 12.5, 25.57], [-2.09, 4.2, 27.06], [2.08, 4.15, 27.03], [4.15, 4.18, 28.46], [1.94, 6.26, 28.52], [-0.01, 4.13, 28.43], [-6.19, 10.38, 28.58], [-0.06, 2.08, 29.81], [-4.17, 10.42, 6.7], [-6.12, 10.42, 8.04], [-4.17, 8.15, 7.79], [-2.21, 10.42, 8.04], [-0.0, 0.18, 7.79], [-6.25, 8.33, 9.39], [-2.08, 8.33, 9.38], [0.0, 0.0, 10.83], [-2.09, 10.42, 10.89], [-4.17, 8.33, 10.83], [-2.08, 6.25, 10.89], [-4.17, 10.42, 12.33], [-4.17, 6.25, 12.33], [-6.25, 10.42, 13.81], [-4.17, 8.33, 13.81], [-6.25, 6.25, 13.81], [-4.17, 4.17, 13.81], [-6.25, 8.33, 15.28], [-2.08, 8.33, 15.28], [0.0, 0.0, 16.75], [-6.25, 6.25, 16.75], [-4.17, 8.33, 16.75], [-2.08, 6.25, 16.75], [-4.17, 10.42, 18.23], [-4.17, 6.25, 18.23], [2.08, 2.08, 19.7], [-4.17, 8.33, 19.7], [-6.25, 6.25, 19.7], [-4.17, 4.17, 19.7], [-6.25, 8.33, 21.17], [-2.08, 8.33, 21.17], [0.0, 0.0, 22.64], [-6.25, 6.25, 22.64], [-4.17, 8.33, 22.64], [-2.08, 6.25, 22.64], [-4.17, 10.42, 24.12], [-4.17, 6.25, 24.12], [-6.25, 10.41, 25.59], [-4.17, 8.33, 25.58], [-2.08, 10.41, 25.62], [-0.01, 8.34, 25.6], [-6.24, 8.29, 27.07], [-2.1, 8.35, 27.09], [-4.17, 4.22, 28.57], [-2.17, 10.41, 28.71], [-4.18, 8.25, 28.47], [-2.0, 6.29, 28.64], [-4.12, 5.97, 29.98], [-4.46, 4.47, 49.3], [-4.67, 8.67, 49.21], [-0.46, 7.2, 47.26], [-4.53, 10.13, 47.18], [-4.54, 6.5, 47.78], [1.53, 2.43, 46.16], [-2.35, 2.4, 46.12], [-2.36, 10.61, 45.94], [-2.61, 6.69, 45.93], [-6.66, 8.66, 44.51], [-2.48, 4.49, 44.52], [1.68, 4.5, 44.5], [-0.52, 8.66, 43.08], [-4.43, 8.65, 43.06], [-0.41, 4.35, 42.93], [-0.4, 0.44, 42.91], [-0.39, 6.57, 41.48], [-4.57, 10.74, 41.48], [-4.57, 6.56, 41.47], [1.56, 2.41, 40.05], [-2.35, 2.4, 40.02], [-2.49, 10.6, 39.89], [-2.49, 6.69, 39.87], [-6.64, 8.65, 38.44], [-2.49, 4.49, 38.44], [1.68, 4.48, 38.43], [-0.52, 8.66, 37.01], [-4.43, 8.65, 36.98], [-0.41, 4.35, 36.85], [-0.4, 0.44, 36.83], [-0.51, 6.56, 35.32], [-4.47, 10.73, 35.47], [-4.49, 6.55, 35.4], [1.56, 2.58, 34.27], [-2.58, 2.74, 33.77], [-2.41, 10.51, 33.82], [-2.59, 6.69, 33.62], [-6.91, 8.75, 33.01], [-3.05, 4.63, 31.76], [1.67, 4.62, 32.6], [-0.4, 4.19, 31.13], [3.83, 4.17, 31.21]], "relaxed_positions_A": [[0.0, 6.25, 6.7], [-1.96, 6.26, 8.04], [-0.0, 3.99, 7.79], [1.96, 6.25, 8.04], [-4.17, 4.35, 7.79], [-2.08, 4.17, 9.39], [2.08, 4.17, 9.38], [-4.17, 4.17, 10.83], [2.08, 6.25, 10.89], [0.0, 4.16, 10.83], [-6.25, 10.42, 10.89], [0.0, 6.25, 12.33], [0.0, 2.08, 12.33], [-2.08, 6.25, 13.81], [0.0, 4.17, 13.81], [-2.08, 2.08, 13.81], [0.0, 0.0, 13.81], [-2.08, 4.17, 15.28], [2.08, 4.17, 15.28], [-4.17, 4.17, 16.75], [-2.08, 2.08, 16.75], [0.0, 4.17, 16.75], [2.08, 2.08, 16.75], [0.0, 6.25, 18.23], [0.0, 2.08, 18.23], [-2.08, 6.25, 19.7], [0.0, 4.17, 19.7], [-2.08, 2.08, 19.7], [0.0, 0.0, 19.7], [-2.08, 4.17, 21.17], [2.08, 4.17, 21.17], [-4.17, 4.17, 22.64], [-2.08, 2.08, 22.64], [0.0, 4.17, 22.64], [2.08, 2.08, 22.64], [0.0, 6.25, 24.12], [0.0, 2.08, 24.12], [-2.1, 6.26, 25.6], [-0.0, 4.17, 25.57], [2.09, 6.26, 25.58], [-4.16, 12.5, 25.58], [-2.08, 4.2, 27.04], [2.09, 4.15, 27.03], [4.15, 4.17, 28.49], [1.97, 6.27, 28.52], [0.01, 4.15, 28.46], [-6.19, 10.38, 28.56], [-0.04, 2.07, 29.82], [-4.17, 10.42, 6.7], [-6.12, 10.42, 8.04], [-4.17, 8.15, 7.79], [-2.21, 10.42, 8.04], [-0.0, 0.18, 7.79], [-6.25, 8.33, 9.39], [-2.08, 8.33, 9.38], [0.0, 0.0, 10.83], [-2.09, 10.42, 10.89], [-4.17, 8.33, 10.83], [-2.08, 6.25, 10.89], [-4.17, 10.42, 12.33], [-4.17, 6.25, 12.33], [-6.25, 10.42, 13.81], [-4.17, 8.33, 13.81], [-6.25, 6.25, 13.81], [-4.17, 4.17, 13.81], [-6.25, 8.33, 15.28], [-2.08, 8.33, 15.28], [0.0, 0.0, 16.75], [-6.25, 6.25, 16.75], [-4.17, 8.33, 16.75], [-2.08, 6.25, 16.75], [-4.17, 10.42, 18.23], [-4.17, 6.25, 18.23], [2.08, 2.08, 19.7], [-4.17, 8.33, 19.7], [-6.25, 6.25, 19.7], [-4.17, 4.17, 19.7], [-6.25, 8.33, 21.17], [-2.08, 8.33, 21.17], [0.0, 0.0, 22.64], [-6.25, 6.25, 22.64], [-4.17, 8.33, 22.64], [-2.08, 6.25, 22.64], [-4.17, 10.42, 24.12], [-4.17, 6.25, 24.12], [-6.26, 10.41, 25.59], [-4.17, 8.34, 25.58], [-2.08, 10.41, 25.62], [-0.01, 8.33, 25.6], [-6.24, 8.29, 27.06], [-2.11, 8.35, 27.06], [-4.16, 4.24, 28.56], [-2.18, 10.39, 28.69], [-4.18, 8.21, 28.47], [-1.99, 6.28, 28.61], [-4.11, 5.96, 29.97], [-4.45, 4.48, 49.34], [-4.67, 8.68, 49.25], [-0.46, 7.2, 47.31], [-4.53, 10.13, 47.22], [-4.54, 6.51, 47.82], [1.53, 2.44, 46.2], [-2.34, 2.4, 46.16], [-2.36, 10.62, 45.98], [-2.6, 6.69, 45.97], [-6.66, 8.66, 44.55], [-2.47, 4.49, 44.56], [1.68, 4.5, 44.54], [-0.52, 8.67, 43.13], [-4.43, 8.66, 43.1], [-0.41, 4.36, 42.97], [-0.4, 0.44, 42.95], [-0.39, 6.57, 41.52], [-4.57, 10.74, 41.52], [-4.57, 6.57, 41.51], [1.57, 2.42, 40.09], [-2.35, 2.41, 40.06], [-2.49, 10.61, 39.93], [-2.49, 6.69, 39.91], [-6.64, 8.65, 38.48], [-2.48, 4.49, 38.48], [1.69, 4.49, 38.47], [-0.52, 8.67, 37.05], [-4.43, 8.66, 37.03], [-0.41, 4.36, 36.89], [-0.4, 0.44, 36.87], [-0.5, 6.56, 35.34], [-4.47, 10.73, 35.5], [-4.47, 6.55, 35.43], [1.56, 2.6, 34.3], [-2.58, 2.75, 33.79], [-2.41, 10.52, 33.86], [-2.58, 6.69, 33.65], [-6.92, 8.76, 33.06], [-3.07, 4.65, 31.76], [1.68, 4.63, 32.61], [-0.39, 4.18, 31.15], [3.84, 4.16, 31.24]], "largest_force_eV_per_A": 0.037}, "notes_on_the_results": {"warnings": ["The slab of TiNiSn carries a field, by which its levels are put 0.20 eV higher at the interface than in its middle. The values are less sure for that.", "Alone, the slab of TiNiSn has states deep in its gap, as a face that isn't fully reconstructed does. Its bare levels, the dipole and the work may therefore be far from a real surface's, and so may the line-up where the crystals hardly bond.", "ZnAl₂Te₄'s bare levels, and so the dipole, are those of its partly filled plane, and may be far from a real surface's. So may the line-up, where the crystals hardly bond.", "The joined cell has next to no gap in r²SCAN, so the offsets depend on how the states there are filled."]}, "run_times": ["structure search with the learned potential PET-MAD and D3 (138 atoms): 295 s on 16 vCPUs (AMD EPYC).", "r²SCAN+rVV10 potentials and edges of a bulk crystal in our DFT code, 2 runs (3 to 7 atoms): 7 to 11 s each on 16 vCPUs (AMD EPYC, Intel Xeon).", "HSE06 band edges of a bulk crystal in our DFT code, 2 runs (3 to 7 atoms): 9 s each on 16 vCPUs (AMD EPYC, Intel Xeon).", "r²SCAN+rVV10 relaxation of a slab in our DFT code, 3 runs (42 to 138 atoms): 107 to 409 s each on 16 vCPUs (Intel Xeon).", "r²SCAN+rVV10 single point of a slab in our DFT code, 3 runs (42 to 138 atoms): 28 to 296 s each on 16 vCPUs (Intel Xeon)."]}